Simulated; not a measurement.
{"formula": "Cs6RaCl8", "space_group": "Fm-3m", "property": "effective masses", "method": {"name": "r²SCAN+rVV10 without spin–orbit coupling or phonons, as the bare bands' conductivity masses, averaged over each edge's carriers at 300 K", "program": "The DFT code and BoltzTraP2 26.3.1", "known_error": "In our tests against HSE06 with spin–orbit coupling, r²SCAN's mean masses were 8% off for the electrons of 12 semiconductors and 13% off for the holes of nine, which were mostly too light."}, "notes": ["The distance to the next band is the least at one k-point, among the states within 0.1 eV of the edge.", "Spin–orbit coupling on its heavy atoms can change the masses markedly.", "Spin–orbit coupling splits a degenerate valence top, and in our tests on nine cubic crystals made the holes' density-of-states mass 1.8 times lighter.", "The remaining notes are on the crystal's structure and ground state.", "Nearly all the compounds of Ra from which the hull is built are copies of like elements' compounds, so a missing competing phase is likelier than usual.", "The gap of a halide in r²SCAN+rVV10 is typically 25 to 35% too narrow, by our tests."], "structure": {"cell": {"a": 13.869}, "sites": [["Cs", "24d", 0, 0.25, 0.25], ["Ra", "4a", 0, 0, 0], ["Cl", "8c", 0.25, 0.25, 0.25], ["Cl", "24e", 0.2255, 0, 0]], "relaxed_in": "r²SCAN+rVV10", "starting_structure": "a guess, made by putting other elements into another crystal's structure, with its cell estimated from like compounds, by learned potentials and a fit to DFT's volumes"}, "values": {"electron_mass_mₑ": 0.45, "electron_density_of_states_mass_mₑ": 0.45, "effective_density_of_conduction_states_at_300_K_per_cm3": 7.5e+18, "conduction_bottom_at": "Γ", "distance_to_the_next_conduction_band_eV": 0.49, "hole_mass_mₑ": 2.7, "hole_density_of_states_mass_mₑ": 14, "effective_density_of_valence_states_at_300_K_per_cm3": 1.3e+21, "valence_top_at": "Γ", "distance_to_the_next_valence_band_eV": 0.0}, "ground_state": {"method": "r²SCAN+rVV10", "program": "dft", "energy_above_hull_meV_per_atom": 71, "magnetic_order": "none"}, "notes_on_the_results": {"notes": ["Three bands meet at the valence top, to within 5 meV."]}, "run_times": {"this_property": ["r²SCAN+rVV10 single point with band energies, 2 runs (15 atoms, 16 k-points): 33 s (bands at 1 k-point) and 40 s (bands at 10 k-points) on 4 vCPUs (Intel Xeon).", "r²SCAN+rVV10 single point with band energies, 5 runs (15 atoms, 16 k-points): from 23 s (bands at 65 k-points) to 92 s (bands at 320 k-points) on 16 vCPUs, summing to 3.7 min.", "BoltzTraP2, band interpolation and Boltzmann transport (15 atoms, 19 bands, 299 irreducible k-points): 8 s on 4 vCPUs (AMD EPYC).", "Together these used 65 vCPU-minutes."]}}